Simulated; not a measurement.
{"material": "P2₁/c ZrO₂(11-1) on Fm-3m Tl₂PtCl₆(100)", "family": "junctions of semiconductors and insulators", "design": {"substrate": "Tl2PtCl6", "film": "ZrO2", "fit": 1}, "method": "One abrupt interface between two stoichiometric slabs in vacuum, at 0 K, with the film strained to the substrate. Indices are on the axes of each space group's standard setting. Each crystal was relaxed beforehand in r²SCAN+rVV10 in VASP. The learned potential PET-MAD ranked its faces and endings, and with D3 chose the arrangement, and but for magnetic metals and some other magnets set the film's thinning and inner displacements and each slab's far face, which DFT holds as they are. r²SCAN+rVV10 in our DFT code (PAW, 480 eV, dipole correction) relaxed up to 6 Å on each side of the interface, and the same atoms of each slab alone, for up to three pairs of endings. The values are those of the pair with the highest work of separation less the cost of its two cuts, which is the potential's less what the bare slabs gain in DFT. Band edges are those of the unstrained bulk crystals in HSE06, plus any spin–orbit shift from r²SCAN in VASP, lined up by the atoms' potentials in each slab's middle, and followed to the interface along any field there.", "check_against_measurements": {"summary": "The valence offsets were compared with published measurements on 103 pairs, whatever face was measured, and the conduction offsets on 40, many of them derived from measured gaps. They were 0.91 and 0.93 eV off (root mean square). Half of the valence offsets were within 0.38 eV, but 19 missed by over 1 eV, and the worst by 3.9 eV. Sorted afterwards, those with a face that is said to be made neutral by a partly filled plane, or with a warning of a field, did no better than predicting no change, and those with a gap of over 6 eV were about 1.2 eV off. The work and the dipole are unchecked. About a fifth of the library was added after this comparison: most of its magnets, ordered alloys and semimetals, every crystal of over 24 atoms, and those with Pr, Nd or a noble gas.", "properties": {"valence offset": {"bar": "missed, with a mean error in a change of 0.92 eV, against a bar of 0.35 and 1.76 for predicting no change", "least_change_taken_as_resolved": "0.95 eV"}, "conduction offset": {"bar": "missed, with a mean error in a change of 0.70 eV, against a bar of 0.35 and 1.42 for predicting no change", "least_change_taken_as_resolved": "0.95 eV"}}}, "known_limit": "Our DFT code often warns that a k-mesh, which is shifted off Γ, lacks the crystal's symmetry. For 107 bulk crystals with that warning, the HSE06 gaps were within 0.1 eV of VASP's. Its effect on the slabs is untested.", "warnings": ["Nothing tests how far the two crystals would react in time, or whether this interface could be grown. Other faces, endings or oxygen contents can give very different values."], "caution": "Some of these results are doubtful; see the notes after them.", "substrate": {"formula": "Tl2PtCl6", "space_group": "Fm-3m", "lattice_lengths_A": [9.698, 9.698, 9.698], "face": "(100)", "cells_in_the_ending": 1, "outer_planes_before_relaxing": "TlCl, PtCl₄ at 2.4 Å (the cut goes through a plane of Tl₂Cl₂, and leaves it partly filled, with TlCl)", "on_the_relaxed_bare_face": "each element's outermost atom lies at a depth of 0.0 Å for Cl, 0.4 Å for Tl and 2.3 Å for Pt", "hse06_gap_eV": 2.56, "r2scan_rvv10_gap_without_spin_orbit_coupling_eV": 1.67, "spin_orbit_coupling_included": true, "bare_ionisation_energy_eV": 6.97, "bare_electron_affinity_eV": 4.41}, "film": {"formula": "ZrO2", "space_group": "P2_1/c", "lattice_lengths_A": [5.141, 5.22, 5.318], "face": "(11-1)", "cells_in_the_ending": 1, "outer_planes_before_relaxing": "O, O₂ at 0.5 Å, Zr₂O at 1.0 Å, Zr₂O at 1.4 Å", "on_the_relaxed_bare_face": "each element's outermost atom lies at a depth of 0.0 Å for O and 0.9 Å for Zr", "note": "The lattice lengths are the unstrained crystal's, and the bare levels the strained film's.", "hse06_gap_eV": 5.2, "r2scan_rvv10_gap_without_spin_orbit_coupling_eV": 4.13, "spin_orbit_coupling_included": true, "bare_ionisation_energy_eV": 7.76, "bare_electron_affinity_eV": 2.56}, "fit": "2 cells of ZrO₂(11-1) on 2 of Tl₂PtCl₆(100), with [101] along [011], in 94.0 Å² and 216 atoms; the film is strained by +4.8% and +0.9% in the plane and −1.8% along its normal", "values": {"valence_offset_eV": -0.76, "conduction_offset_eV": 1.88, "work_of_separation_J_per_m2": 0.29, "shortest_distance_across_A": 2.62, "interface_dipole_eV": 0.04, "alignment": "straddling (type I), with the lower conduction edge in Tl₂PtCl₆ and the higher valence edge in Tl₂PtCl₆"}, "standard_errors": {}, "definitions": {"valence_offset_eV": "The film's valence edge less the substrate's.", "conduction_offset_eV": "The film's conduction edge less the substrate's.", "work_of_separation_J_per_m2": "The energy to part the interface into two relaxed slabs, with the film still strained.", "shortest_distance_across_A": "The shortest distance between an atom of the substrate and one of the film.", "interface_dipole_eV": "How far joining raises the film's levels against the substrate's, from where a common vacuum level puts them."}, "search": ["the learned potential PET-MAD, with D3's dispersion, relaxed 32 placings, and has a work of separation of 0.30 J/m² for this one", "Tl₂PtCl₆ ends, before relaxing and in one cell of its face, in TlCl, PtCl₄ at 2.4 Å (the cut goes through a plane of Tl₂Cl₂, and leaves it partly filled, with TlCl)", "ZrO₂ ends, before relaxing and in one cell of its face, in O, O₂ at 0.5 Å, Zr₂O at 1.0 Å, Zr₂O at 1.4 Å"], "other_endings": [], "bonding": "shortest distance across 2.62 Å (O–Tl, the film's atom first); contacts within 1.17 times their covalent radii and 0.7 Å of both atoms' shortest: Zr–Tl 1.1 per nm² at 3.27 Å", "structure": {"cell_A": [[6.857, 0.0, 0.0], [0.0, 13.714, 0.0], [0.0, 0.0, 53.76]], "symbols": "Tl Cl Pt Cl Cl Cl Cl Cl Tl Tl Cl Pt Cl Cl Cl Cl Cl Tl Tl Cl Pt Cl Cl Cl Cl Cl Tl Tl Cl Pt Cl Cl Cl Cl Cl Tl Tl Cl Pt Cl Cl Cl Cl Cl Tl Tl Cl Pt Cl Cl Cl Cl Cl Tl Tl Cl Pt Cl Cl Cl Cl Cl Tl Tl Cl Pt Cl Cl Cl Cl Cl Tl O O O Zr O Zr Zr O Zr O O O O O O Zr O Zr Zr O Zr O O O O O O Zr O Zr Zr O Zr O O O O O O Zr O Zr Zr O Zr O O O O O O Zr O Zr Zr O Zr O O O O O O Zr O Zr Zr O Zr O O O O O O Zr O Zr Zr O Zr O O O O O O Zr O Zr Zr O Zr O O O O O O Zr O Zr Zr O Zr O O O O O O Zr O Zr Zr O Zr O O O O O O Zr O Zr Zr O Zr O O O O O O Zr O Zr Zr O Zr O O O", "substrate_atoms": 72, "positions_from_the_learned_potential_A": [[3.41, 13.71, 7.67], [3.42, 3.42, 7.35], [3.43, 3.42, 9.68], [1.77, 5.07, 9.7], [5.07, 1.77, 9.7], [1.78, 1.76, 9.71], [5.06, 5.08, 9.7], [3.43, 3.42, 12.02], [0.01, 3.43, 12.13], [3.43, 13.71, 12.2], [6.86, 13.71, 12.27], [0.0, 0.0, 14.61], [5.21, 1.65, 14.61], [1.65, 5.21, 14.61], [5.21, 5.21, 14.61], [1.65, 1.65, 14.61], [0.0, 0.0, 16.94], [3.43, 0.0, 17.03], [0.0, 3.43, 17.03], [3.43, 3.43, 17.13], [3.43, 3.43, 19.46], [1.78, 5.07, 19.46], [5.07, 1.78, 19.46], [1.78, 1.78, 19.46], [5.07, 5.07, 19.46], [3.43, 3.43, 21.79], [0.02, 3.44, 21.86], [3.43, 0.01, 21.87], [0.0, 13.69, 22.01], [0.01, 13.71, 24.34], [5.25, 1.68, 24.31], [1.68, 5.3, 24.33], [5.22, 5.17, 24.36], [1.72, 1.58, 24.29], [0.0, 13.7, 26.69], [0.08, 3.37, 26.3], [3.41, 6.86, 7.67], [3.42, 10.28, 7.35], [3.43, 10.28, 9.68], [1.77, 11.93, 9.7], [5.07, 8.63, 9.7], [1.78, 8.62, 9.71], [5.06, 11.94, 9.7], [3.43, 10.28, 12.02], [0.01, 10.28, 12.13], [3.43, 6.85, 12.2], [6.86, 6.86, 12.27], [0.0, 6.86, 14.61], [5.21, 8.5, 14.61], [1.65, 12.07, 14.61], [5.21, 12.07, 14.61], [1.65, 8.5, 14.61], [0.0, 6.86, 16.94], [3.43, 6.86, 17.03], [0.0, 10.29, 17.03], [3.43, 10.29, 17.13], [3.43, 10.29, 19.46], [1.78, 11.93, 19.46], [5.07, 8.64, 19.46], [1.78, 8.64, 19.46], [5.07, 11.93, 19.46], [3.42, 10.28, 21.8], [6.84, 10.29, 21.82], [3.41, 6.86, 21.94], [6.81, 6.93, 22.12], [6.81, 6.86, 24.45], [5.11, 8.47, 24.49], [1.61, 12.01, 24.36], [5.16, 12.1, 24.33], [1.55, 8.57, 24.48], [6.83, 6.77, 26.82], [6.77, 10.35, 26.2], [4.55, 11.21, 46.41], [1.48, 12.14, 45.9], [6.33, 8.59, 45.86], [6.29, 11.25, 45.51], [6.1, 13.33, 45.47], [4.74, 7.29, 45.27], [1.31, 8.03, 44.99], [3.26, 8.95, 45.28], [3.1, 11.07, 44.99], [3.34, 13.33, 44.45], [1.09, 10.06, 44.37], [5.09, 10.97, 43.96], [4.5, 7.02, 43.31], [1.6, 7.8, 42.9], [2.85, 11.28, 42.76], [6.49, 6.82, 42.41], [6.23, 8.92, 42.25], [1.33, 9.92, 42.19], [4.87, 10.53, 41.99], [6.84, 11.52, 41.89], [3.15, 6.73, 41.74], [3.38, 9.08, 41.4], [4.59, 12.62, 41.29], [5.13, 6.61, 40.88], [1.15, 9.48, 40.19], [5.11, 10.32, 39.78], [2.9, 6.98, 39.65], [3.14, 9.36, 39.32], [2.87, 11.45, 39.15], [4.83, 12.4, 39.06], [1.53, 13.08, 38.9], [0.06, 7.16, 38.81], [6.65, 9.25, 38.64], [0.03, 11.63, 38.31], [4.68, 8.29, 38.18], [1.79, 9.14, 37.77], [4.66, 12.0, 37.08], [1.77, 12.85, 36.67], [6.42, 9.51, 36.54], [6.65, 11.89, 36.21], [2.96, 7.12, 36.04], [4.92, 8.06, 35.95], [1.62, 8.75, 35.79], [3.57, 9.69, 35.7], [3.31, 11.78, 35.53], [0.11, 7.3, 35.2], [1.34, 10.81, 35.07], [5.3, 11.66, 34.66], [4.75, 7.67, 33.97], [1.83, 8.5, 33.57], [3.07, 12.06, 33.44], [6.72, 7.55, 33.1], [6.46, 9.62, 32.94], [1.58, 10.6, 32.87], [5.11, 11.21, 32.66], [0.21, 12.22, 32.62], [3.39, 7.46, 32.43], [3.6, 9.83, 32.12], [4.84, 13.34, 31.92], [5.36, 7.24, 31.53], [1.39, 10.22, 30.91], [5.31, 11.07, 30.51], [3.12, 7.8, 30.38], [3.35, 10.06, 29.87], [3.21, 12.21, 29.53], [5.13, 13.11, 29.85], [5.16, 7.0, 29.55], [0.34, 7.86, 29.57], [0.14, 9.94, 29.38], [0.19, 12.41, 29.2], [4.98, 9.01, 28.97], [1.91, 9.91, 28.47], [1.12, 4.35, 46.41], [4.91, 5.29, 45.9], [2.9, 1.73, 45.86], [2.86, 4.39, 45.51], [2.67, 6.47, 45.47], [1.31, 0.43, 45.27], [4.74, 1.18, 44.99], [6.69, 2.09, 45.28], [6.53, 4.21, 44.99], [6.77, 6.47, 44.45], [4.52, 3.21, 44.37], [1.66, 4.11, 43.96], [1.07, 0.16, 43.31], [5.03, 0.94, 42.9], [6.28, 4.42, 42.76], [3.06, 13.67, 42.41], [2.8, 2.06, 42.25], [4.76, 3.06, 42.19], [1.44, 3.67, 41.99], [3.41, 4.66, 41.89], [6.57, 13.59, 41.74], [6.81, 2.22, 41.4], [1.16, 5.76, 41.29], [1.7, 13.47, 40.88], [4.57, 2.62, 40.19], [1.68, 3.47, 39.78], [6.33, 0.13, 39.65], [6.56, 2.51, 39.32], [6.3, 4.59, 39.15], [1.4, 5.54, 39.06], [4.96, 6.22, 38.9], [3.49, 0.31, 38.81], [3.22, 2.4, 38.64], [3.45, 4.78, 38.31], [1.25, 1.43, 38.18], [5.21, 2.28, 37.77], [1.23, 5.14, 37.08], [5.2, 5.99, 36.67], [2.99, 2.65, 36.54], [3.22, 5.03, 36.21], [6.39, 0.26, 36.04], [1.49, 1.2, 35.95], [5.05, 1.89, 35.79], [0.15, 2.83, 35.7], [6.74, 4.92, 35.53], [3.54, 0.44, 35.2], [4.77, 3.95, 35.07], [1.87, 4.8, 34.66], [1.32, 0.81, 33.97], [5.27, 1.63, 33.56], [6.5, 5.2, 33.45], [3.3, 0.69, 33.11], [3.03, 2.76, 32.97], [4.99, 3.75, 32.87], [1.69, 4.37, 32.66], [3.65, 5.35, 32.62], [6.82, 0.59, 32.42], [0.16, 2.99, 32.1], [1.43, 6.48, 31.95], [1.95, 0.4, 31.52], [4.78, 3.31, 30.91], [1.92, 4.22, 30.52], [6.55, 0.96, 30.37], [6.79, 3.22, 29.92], [6.62, 5.33, 29.64], [1.69, 6.26, 29.84], [1.73, 0.14, 29.55], [3.77, 0.99, 29.41], [3.57, 3.1, 29.35], [3.56, 5.62, 29.03], [1.55, 2.19, 28.96], [5.34, 3.1, 28.46]], "relaxed_positions_A": [[3.41, 13.71, 7.67], [3.42, 3.42, 7.35], [3.43, 3.42, 9.68], [1.77, 5.07, 9.7], [5.07, 1.77, 9.7], [1.78, 1.76, 9.71], [5.06, 5.08, 9.7], [3.43, 3.42, 12.02], [0.01, 3.43, 12.13], [3.43, 13.71, 12.2], [6.86, 13.71, 12.27], [0.0, 0.0, 14.61], [5.21, 1.65, 14.61], [1.65, 5.21, 14.61], [5.21, 5.21, 14.61], [1.65, 1.65, 14.61], [0.0, 0.0, 16.94], [3.43, 0.0, 17.03], [0.0, 3.43, 17.03], [3.43, 3.43, 17.13], [3.43, 3.43, 19.46], [1.78, 5.07, 19.46], [5.07, 1.78, 19.46], [1.78, 1.78, 19.46], [5.07, 5.07, 19.46], [3.43, 3.44, 21.78], [0.02, 3.46, 21.89], [3.44, 0.02, 21.87], [0.01, 13.72, 21.96], [0.01, 13.74, 24.29], [5.26, 1.69, 24.28], [1.67, 5.28, 24.3], [5.21, 5.2, 24.36], [1.71, 1.61, 24.25], [0.02, 13.72, 26.62], [0.03, 3.37, 26.35], [3.41, 6.86, 7.67], [3.42, 10.28, 7.35], [3.43, 10.28, 9.68], [1.77, 11.93, 9.7], [5.07, 8.63, 9.7], [1.78, 8.62, 9.71], [5.06, 11.94, 9.7], [3.43, 10.28, 12.02], [0.01, 10.28, 12.13], [3.43, 6.85, 12.2], [6.86, 6.86, 12.27], [0.0, 6.86, 14.61], [5.21, 8.5, 14.61], [1.65, 12.07, 14.61], [5.21, 12.07, 14.61], [1.65, 8.5, 14.61], [0.0, 6.86, 16.94], [3.43, 6.86, 17.03], [0.0, 10.29, 17.03], [3.43, 10.29, 17.13], [3.43, 10.29, 19.46], [1.78, 11.93, 19.46], [5.07, 8.64, 19.46], [1.78, 8.64, 19.46], [5.07, 11.93, 19.46], [3.43, 10.28, 21.79], [6.83, 10.29, 21.82], [3.42, 6.85, 21.95], [6.81, 6.91, 22.06], [6.83, 6.87, 24.39], [5.14, 8.48, 24.41], [1.63, 12.05, 24.29], [5.18, 12.12, 24.28], [1.59, 8.55, 24.38], [6.87, 6.84, 26.74], [6.88, 10.37, 26.17], [4.55, 11.19, 46.42], [1.48, 12.12, 45.91], [6.33, 8.57, 45.86], [6.29, 11.23, 45.52], [6.1, 13.31, 45.47], [4.74, 7.27, 45.27], [1.31, 8.01, 45.0], [3.26, 8.93, 45.28], [3.1, 11.04, 45.0], [3.34, 13.31, 44.45], [1.09, 10.04, 44.37], [5.09, 10.95, 43.96], [4.5, 7.0, 43.32], [1.6, 7.78, 42.91], [2.85, 11.25, 42.77], [6.49, 6.79, 42.42], [6.23, 8.9, 42.26], [1.33, 9.9, 42.2], [4.87, 10.5, 41.99], [6.84, 11.5, 41.9], [3.15, 6.71, 41.74], [3.38, 9.06, 41.41], [4.59, 12.6, 41.3], [5.13, 6.59, 40.89], [1.15, 9.45, 40.19], [5.11, 10.3, 39.78], [2.9, 6.96, 39.66], [3.14, 9.34, 39.32], [2.87, 11.43, 39.16], [4.83, 12.37, 39.07], [1.53, 13.06, 38.9], [0.06, 7.14, 38.81], [6.65, 9.23, 38.65], [0.03, 11.61, 38.31], [4.68, 8.27, 38.19], [1.79, 9.12, 37.78], [4.66, 11.98, 37.08], [1.77, 12.83, 36.67], [6.42, 9.49, 36.55], [6.65, 11.87, 36.21], [2.96, 7.1, 36.05], [4.92, 8.04, 35.96], [1.62, 8.72, 35.79], [3.58, 9.67, 35.7], [3.31, 11.75, 35.54], [0.11, 7.28, 35.2], [1.34, 10.79, 35.08], [5.3, 11.64, 34.67], [4.75, 7.64, 33.97], [1.83, 8.48, 33.57], [3.07, 12.04, 33.44], [6.72, 7.52, 33.11], [6.46, 9.6, 32.94], [1.57, 10.59, 32.88], [5.11, 11.19, 32.66], [0.22, 12.2, 32.62], [3.39, 7.46, 32.43], [3.59, 9.8, 32.12], [4.85, 13.33, 31.93], [5.36, 7.23, 31.54], [1.38, 10.18, 30.92], [5.3, 11.05, 30.51], [3.12, 7.78, 30.37], [3.33, 10.05, 29.87], [3.19, 12.2, 29.57], [5.12, 13.11, 29.85], [5.15, 6.98, 29.56], [0.33, 7.84, 29.55], [0.12, 9.94, 29.41], [0.15, 12.42, 29.16], [4.98, 9.01, 28.97], [1.88, 9.93, 28.47], [1.12, 4.33, 46.42], [4.91, 5.27, 45.91], [2.9, 1.71, 45.86], [2.86, 4.37, 45.52], [2.68, 6.45, 45.47], [1.31, 0.41, 45.27], [4.74, 1.15, 45.0], [6.69, 2.07, 45.28], [6.53, 4.19, 45.0], [6.77, 6.45, 44.45], [4.52, 3.19, 44.37], [1.66, 4.09, 43.96], [1.07, 0.14, 43.32], [5.03, 0.92, 42.91], [6.28, 4.4, 42.77], [3.06, 13.65, 42.42], [2.8, 2.04, 42.26], [4.76, 3.04, 42.2], [1.44, 3.65, 41.99], [3.41, 4.64, 41.9], [6.58, 13.57, 41.74], [6.81, 2.2, 41.41], [1.16, 5.74, 41.3], [1.7, 13.45, 40.89], [4.58, 2.6, 40.19], [1.68, 3.45, 39.78], [6.33, 0.11, 39.66], [6.56, 2.49, 39.32], [6.3, 4.57, 39.16], [1.4, 5.52, 39.07], [4.96, 6.2, 38.9], [3.49, 0.28, 38.81], [3.23, 2.37, 38.65], [3.46, 4.75, 38.31], [1.25, 1.41, 38.19], [5.22, 2.26, 37.78], [1.23, 5.12, 37.08], [5.2, 5.97, 36.67], [2.99, 2.63, 36.55], [3.22, 5.01, 36.21], [6.39, 0.24, 36.05], [1.49, 1.18, 35.96], [5.05, 1.87, 35.79], [0.15, 2.81, 35.7], [6.74, 4.9, 35.54], [3.54, 0.42, 35.2], [4.77, 3.93, 35.08], [1.87, 4.78, 34.67], [1.32, 0.79, 33.97], [5.27, 1.62, 33.57], [6.5, 5.18, 33.45], [3.3, 0.67, 33.11], [3.03, 2.74, 32.96], [4.99, 3.74, 32.88], [1.69, 4.35, 32.67], [3.65, 5.34, 32.62], [6.82, 0.58, 32.44], [0.16, 2.97, 32.12], [1.43, 6.46, 31.95], [1.95, 0.39, 31.53], [4.77, 3.29, 30.91], [1.9, 4.19, 30.52], [6.55, 0.95, 30.38], [6.78, 3.2, 29.93], [6.62, 5.32, 29.62], [1.69, 6.24, 29.85], [1.73, 0.13, 29.56], [3.76, 0.98, 29.4], [3.57, 3.11, 29.35], [3.55, 5.58, 29.05], [1.54, 2.18, 28.95], [5.34, 3.09, 28.45]], "largest_force_eV_per_A": 0.036}, "notes_on_the_results": {"warnings": ["Tl₂PtCl₆'s bare levels, and so the dipole, are those of its partly filled plane, and may be far from a real surface's. So may the line-up, where the crystals hardly bond."]}, "run_times": ["structure search with the learned potential PET-MAD and D3 (216 atoms): 808 s on 16 vCPUs (AMD EPYC).", "r²SCAN+rVV10 potentials and edges of a bulk crystal in our DFT code, 2 runs (9 to 12 atoms): 6 to 7 s each on 16 vCPUs (AMD EPYC).", "HSE06 band edges of a bulk crystal in our DFT code, 2 runs (9 to 12 atoms): 7 to 12 s each on 16 vCPUs (AMD EPYC).", "r²SCAN+rVV10 relaxation of a slab in our DFT code, 3 runs (72 to 216 atoms): 50 to 820 s each on 16 vCPUs (AMD EPYC).", "r²SCAN+rVV10 single point of a slab in our DFT code, 3 runs (72 to 216 atoms): 55 to 303 s each on 16 vCPUs (AMD EPYC, Intel Xeon)."]}